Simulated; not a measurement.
{"material": "P4/mcc TaTe₄(110) on R-3c GaBO₃(10-14)", "family": "metals on semiconductors and insulators", "design": {"substrate": "GaBO3", "film": "TaTe4", "fit": 1}, "method": "One abrupt interface between two stoichiometric slabs in vacuum, at 0 K, with the film strained to the substrate. Indices are on the axes of each space group's standard setting. Each crystal was relaxed beforehand in r²SCAN+rVV10 in VASP. The learned potential PET-MAD ranked its faces and endings, and with D3 chose the arrangement, and but for magnetic metals and some other magnets set the film's thinning and inner displacements and each slab's far face, which DFT holds as they are. r²SCAN+rVV10 in our DFT code (PAW, 480 eV, dipole correction) relaxed up to 6 Å on each side of the interface, and the same atoms of each slab alone, for up to three pairs of endings. The values are those of the pair with the highest work of separation less the cost of its two cuts, which is the potential's less what the bare slabs gain in DFT. Band edges are those of the unstrained bulk crystals in HSE06, plus any spin–orbit shift from r²SCAN in VASP, lined up by the atoms' potentials in each slab's middle, and followed to the interface along any field there.", "check_against_measurements": {"summary": "The barriers were compared with published measurements on 249 pairs, whatever face was measured and with a pair's two barriers related by its measured gap, and were 0.45 eV off for electrons and 0.53 for holes (root mean square), with the largest misses on wide gaps. Their differences between two substrates under one metal beat predicting none, though for electrons only narrowly without the gaps of over 5 eV, but those between two metals on one substrate didn't: they were 0.44 eV off against 0.38, though 70% of those measured at 0.2 eV or more had the right sign. The works were compared with those of 62 pairs, mostly from liquid drops on ceramics or glass and then raised by 28% (the median by which the solid metals' calculated surface energies exceed their liquids' measured surface tensions), and were 0.76 J/m² too high on average, most of all on nitrides, SiC and diamond, and their differences were worse than predicting none (1.04 against 0.54 J/m²). The dipole is unchecked. Where two metals' barriers were calculated to differ by 0.65 eV or more, the measured difference was typically a third of that, so a ranking of metals is the calculation's, and may not hold in real contacts. The 25 electron barriers that were calculated at 0.6 eV or less, with 1.5 eV or more for holes, were 0.5 eV too low on average. About a fifth of the library was added after this comparison: most of its magnets, ordered alloys and semimetals, every crystal of over 24 atoms, and those with Pr, Nd or a noble gas. Eleven electron barriers with those metals, seven of them Cr's, were then 0.77 eV off, or 0.43 without Cr on BN, which was 2.2 eV too low. Three more were stopped unfinished.", "properties": {"electron barrier": {"bar": "missed, with an error in a change of substrate of 0.63 eV, against a bar of 0.40 and 1.31 for predicting no change", "least_change_taken_as_resolved": "0.65 eV"}, "hole barrier": {"bar": "missed, with an error in a change of substrate of 0.80 eV, against a bar of 0.40 and 1.71 for predicting no change", "least_change_taken_as_resolved": "0.8 eV"}}, "failed": {"a barrier's change between two metals on one substrate": "an error of 0.44 eV, against a bar of 0.40 and 0.38 for predicting no change", "work of separation": "an error in a change of 1.04 J/m², against a bar of 0.45 and 0.54 for predicting no change"}}, "known_limit": "Against measurements of liquid metals on crystals with a gap, this method's works of separation did worse than predicting no change. They are those of ideal, clean faces, and can be many times the measured ones, above all on diamond, SiC and nitrides. Our DFT code often warns that a k-mesh, which is shifted off Γ, lacks the crystal's symmetry. For 107 bulk crystals with that warning, the HSE06 gaps were within 0.1 eV of VASP's. Its effect on the slabs is untested.", "warnings": ["Nothing tests how far the two crystals would react in time, or whether this interface could be grown. Other faces, endings or oxygen contents can give very different values."], "substrate": {"formula": "GaBO3", "space_group": "R-3c", "lattice_lengths_A": [4.572, 4.572, 14.143], "face": "(10-14)", "cells_in_the_ending": 1, "outer_planes_before_relaxing": "O₂, Ga₂B₂O₂ at 0.8 Å, O₂ at 1.6 Å, O₂ at 2.6 Å", "on_the_relaxed_bare_face": "each element's outermost atom lies at a depth of 0.0 Å for O, 0.7 Å for B and 0.9 Å for Ga", "hse06_gap_eV": 6.31, "r2scan_rvv10_gap_without_spin_orbit_coupling_eV": 5.06, "spin_orbit_coupling_included": true, "bare_ionisation_energy_eV": 9.39, "bare_electron_affinity_eV": 3.08}, "film": {"formula": "TaTe4", "space_group": "P4/mcc", "lattice_lengths_A": [6.552, 6.552, 6.866], "face": "(110)", "cells_in_the_ending": 1, "outer_planes_before_relaxing": "Te₂, Te₂ at 1.3 Å, Ta₂ at 2.2 Å", "on_the_relaxed_bare_face": "each element's outermost atom lies at a depth of 0.0 Å for Te and 2.4 Å for Ta", "note": "The lattice lengths are the unstrained crystal's, and the bare levels the strained film's.", "bare_work_function_eV": 4.29}, "fit": "1 cell of TaTe₄(110) on 2 of GaBO₃(10-14), with [001] along [20-2-1], in 64.7 Å² and 170 atoms; the film is strained by +3.1% and −1.3% in the plane and +0.4% along its normal", "values": {"electron_barrier_eV": 2.01, "hole_barrier_eV": 4.3, "work_of_separation_J_per_m2": 0.31, "shortest_distance_across_A": 3.03, "interface_dipole_eV": -0.8}, "standard_errors": {}, "definitions": {"electron_barrier_eV": "The substrate's conduction edge less the Fermi level.", "hole_barrier_eV": "The Fermi level less the substrate's valence edge.", "work_of_separation_J_per_m2": "The energy to part the interface into two relaxed slabs, with the film still strained.", "shortest_distance_across_A": "The shortest distance between an atom of the substrate and one of the film.", "interface_dipole_eV": "How far joining raises the film's levels against the substrate's, from where a common vacuum level puts them."}, "search": ["the learned potential PET-MAD, with D3's dispersion, relaxed 32 placings, and has a work of separation of 0.41 J/m² for this one", "GaBO₃ ends, before relaxing and in one cell of its face, in O₂, Ga₂B₂O₂ at 0.8 Å, O₂ at 1.6 Å, O₂ at 2.6 Å", "TaTe₄ ends, before relaxing and in one cell of its face, in Te₂, Te₂ at 1.3 Å, Ta₂ at 2.2 Å"], "other_endings": [], "bonding": "shortest distance across 3.03 Å (Te–Ga, the film's atom first); contacts within 1.17 times their covalent radii and 0.7 Å of both atoms' shortest: Te–Ga 1.5 per nm² at 3.03 Å", "structure": {"cell_A": [[0.0, 7.078, 0.0], [-9.143, 0.0, 0.0], [0.0, 0.0, 46.08]], "symbols": "O O Ga Ga B B O O O O O O Ga Ga B B O O O O O O Ga Ga B B O O O O O O Ga Ga B B O O O O O O Ga Ga B B O O O O O O Ga Ga B B O O O O O O Ga Ga B B O O O O O O Ga Ga B B O O O O O O Ga Ga B B O O O O O O Ga Ga B B O O O O O O Ga Ga B B O O O O O O Ga Ga B B O O O O O O Ga Ga B B O O O O O O Ga Ga B B O O O O Te Te Te Te Ta Ta Te Te Te Te Te Te Te Te Ta Ta Te Te Te Te Te Te Te Te Ta Ta Te Te Te Te", "substrate_atoms": 140, "positions_from_the_learned_potential_A": [[-3.08, 4.34, 6.6], [-1.49, 0.8, 6.6], [-0.08, 7.06, 7.51], [-9.06, 3.52, 7.51], [-2.21, 1.7, 7.3], [-2.36, 5.24, 7.3], [-3.61, 1.72, 7.27], [-0.96, 5.26, 7.27], [-1.56, 2.64, 8.14], [-3.01, 6.18, 8.14], [-0.7, 0.25, 9.31], [-3.87, 3.79, 9.31], [-2.26, 2.92, 10.02], [-2.31, 6.46, 10.02], [-9.14, 4.7, 10.07], [-0.0, 1.16, 10.07], [-1.37, 4.7, 10.02], [-3.2, 1.16, 10.02], [-3.88, 5.59, 10.85], [-0.69, 2.05, 10.85], [-2.97, 3.22, 11.89], [-1.6, 6.76, 11.89], [-0.0, 5.88, 12.69], [-0.0, 2.34, 12.69], [-2.29, 0.57, 12.69], [-2.29, 4.11, 12.69], [-3.66, 0.57, 12.69], [-0.91, 4.11, 12.69], [-1.6, 1.46, 13.48], [-2.97, 5.0, 13.48], [-0.69, 6.18, 14.53], [-3.88, 2.64, 14.53], [-2.29, 1.76, 15.32], [-2.29, 5.3, 15.32], [-0.0, 3.53, 15.32], [-0.0, 7.07, 15.32], [-1.38, 3.53, 15.32], [-3.19, 7.07, 15.32], [-3.88, 4.42, 16.12], [-0.69, 0.88, 16.12], [-2.97, 2.05, 17.17], [-1.6, 5.59, 17.17], [-0.0, 4.71, 17.96], [-0.0, 1.17, 17.96], [-2.29, 6.48, 17.96], [-2.29, 2.94, 17.96], [-3.66, 6.48, 17.96], [-0.91, 2.94, 17.96], [-1.6, 0.29, 18.76], [-2.97, 3.83, 18.76], [-0.69, 5.0, 19.81], [-3.89, 1.46, 19.81], [-2.3, 0.61, 20.6], [-2.27, 4.14, 20.59], [-9.14, 2.36, 20.58], [-0.0, 5.9, 20.58], [-1.37, 2.36, 20.64], [-3.2, 5.9, 20.64], [-3.86, 3.26, 21.35], [-0.71, 6.81, 21.35], [-3.01, 0.89, 22.54], [-1.58, 4.41, 22.51], [-4.49, 3.54, 23.13], [-4.65, 0.0, 23.13], [-2.23, 5.35, 23.33], [-2.37, 1.83, 23.37], [-3.62, 5.34, 23.39], [-0.97, 1.81, 23.4], [-1.51, 6.25, 24.03], [-3.08, 2.73, 24.09], [-7.66, 4.34, 6.6], [-6.06, 0.8, 6.6], [-4.65, 7.06, 7.51], [-4.49, 3.52, 7.51], [-6.78, 1.7, 7.3], [-6.93, 5.24, 7.3], [-8.18, 1.72, 7.27], [-5.53, 5.26, 7.27], [-6.13, 2.64, 8.14], [-7.59, 6.18, 8.14], [-5.28, 0.25, 9.31], [-8.44, 3.79, 9.31], [-6.84, 2.92, 10.02], [-6.88, 6.46, 10.02], [-4.57, 4.7, 10.07], [-4.58, 1.16, 10.07], [-5.94, 4.7, 10.02], [-7.77, 1.16, 10.02], [-8.45, 5.59, 10.85], [-5.26, 2.05, 10.85], [-7.55, 3.22, 11.89], [-6.17, 6.76, 11.89], [-4.57, 5.88, 12.69], [-4.57, 2.34, 12.69], [-6.86, 0.57, 12.69], [-6.86, 4.11, 12.69], [-8.24, 0.57, 12.69], [-5.48, 4.11, 12.69], [-6.17, 1.46, 13.48], [-7.55, 5.0, 13.48], [-5.26, 6.18, 14.53], [-8.45, 2.64, 14.53], [-6.86, 1.76, 15.32], [-6.86, 5.3, 15.32], [-4.57, 3.53, 15.32], [-4.57, 7.07, 15.32], [-5.95, 3.53, 15.32], [-7.77, 7.07, 15.32], [-8.45, 4.42, 16.12], [-5.26, 0.88, 16.12], [-7.55, 2.05, 17.17], [-6.17, 5.59, 17.17], [-4.57, 4.71, 17.96], [-4.57, 1.17, 17.96], [-6.86, 6.48, 17.96], [-6.86, 2.94, 17.96], [-8.24, 6.48, 17.96], [-5.48, 2.94, 17.96], [-6.17, 0.29, 18.76], [-7.55, 3.83, 18.76], [-5.26, 5.0, 19.81], [-8.46, 1.46, 19.81], [-6.88, 0.6, 20.59], [-6.84, 4.14, 20.59], [-4.57, 2.36, 20.58], [-4.57, 5.9, 20.58], [-5.94, 2.36, 20.64], [-7.77, 5.89, 20.64], [-8.44, 3.27, 21.34], [-5.28, 6.8, 21.35], [-7.57, 0.88, 22.5], [-6.13, 4.43, 22.53], [-9.07, 3.56, 23.12], [-0.08, 0.02, 23.13], [-6.78, 5.36, 23.36], [-6.92, 1.82, 23.32], [-8.18, 5.35, 23.39], [-5.52, 1.8, 23.39], [-6.07, 6.26, 24.08], [-7.64, 2.72, 24.02], [-0.43, 0.42, 39.47], [-8.37, 3.96, 39.48], [-7.0, 0.42, 38.49], [-1.78, 3.96, 38.48], [-8.96, 5.73, 37.26], [-8.96, 2.2, 37.26], [-2.0, 0.42, 36.56], [-6.77, 3.96, 36.57], [-8.12, 0.42, 35.1], [-0.64, 3.96, 35.1], [-5.26, 0.42, 34.98], [-3.51, 3.95, 34.98], [-2.24, 0.41, 33.63], [-6.53, 3.97, 33.63], [-4.39, 5.73, 32.79], [-4.39, 2.19, 32.78], [-6.53, 0.43, 31.95], [-2.24, 3.95, 31.94], [-3.49, 0.42, 30.64], [-5.27, 3.96, 30.62], [-0.6, 0.43, 30.57], [-8.13, 3.96, 30.45], [-6.68, 0.42, 29.0], [-1.93, 3.96, 29.05], [-8.96, 5.92, 28.36], [-8.95, 2.01, 28.36], [-1.8, 0.44, 27.11], [-7.14, 3.98, 27.11], [-8.39, 0.4, 26.09], [-0.54, 3.94, 26.25]], "relaxed_positions_A": [[-3.08, 4.34, 6.6], [-1.49, 0.8, 6.6], [-0.08, 7.06, 7.51], [-9.06, 3.52, 7.51], [-2.21, 1.7, 7.3], [-2.36, 5.24, 7.3], [-3.61, 1.72, 7.27], [-0.96, 5.26, 7.27], [-1.56, 2.64, 8.14], [-3.01, 6.18, 8.14], [-0.7, 0.25, 9.31], [-3.87, 3.79, 9.31], [-2.26, 2.92, 10.02], [-2.31, 6.46, 10.02], [-9.14, 4.7, 10.07], [-0.0, 1.16, 10.07], [-1.37, 4.7, 10.02], [-3.2, 1.16, 10.02], [-3.88, 5.59, 10.85], [-0.69, 2.05, 10.85], [-2.97, 3.22, 11.89], [-1.6, 6.76, 11.89], [0.0, 5.88, 12.69], [0.0, 2.34, 12.69], [-2.29, 0.57, 12.69], [-2.29, 4.11, 12.69], [-3.66, 0.57, 12.69], [-0.91, 4.11, 12.69], [-1.6, 1.46, 13.48], [-2.97, 5.0, 13.48], [-0.69, 6.18, 14.53], [-3.88, 2.64, 14.53], [-2.29, 1.76, 15.32], [-2.29, 5.3, 15.32], [0.0, 3.53, 15.32], [0.0, 7.07, 15.32], [-1.38, 3.53, 15.32], [-3.19, 7.07, 15.32], [-3.88, 4.42, 16.12], [-0.69, 0.88, 16.12], [-2.97, 2.05, 17.17], [-1.6, 5.59, 17.17], [0.0, 4.71, 17.96], [0.0, 1.17, 17.96], [-2.29, 6.48, 17.96], [-2.29, 2.94, 17.96], [-3.66, 6.48, 17.96], [-0.91, 2.94, 17.96], [-1.6, 0.29, 18.76], [-2.97, 3.83, 18.76], [-0.69, 5.01, 19.8], [-3.88, 1.46, 19.79], [-2.3, 0.6, 20.62], [-2.26, 4.14, 20.61], [-9.14, 2.36, 20.57], [-0.0, 5.9, 20.58], [-1.37, 2.35, 20.61], [-3.2, 5.89, 20.62], [-3.87, 3.26, 21.33], [-0.69, 6.81, 21.35], [-3.02, 0.88, 22.5], [-1.58, 4.41, 22.48], [-4.5, 3.52, 23.12], [-4.66, -0.01, 23.12], [-2.24, 5.34, 23.31], [-2.37, 1.82, 23.34], [-3.64, 5.32, 23.35], [-0.97, 1.81, 23.35], [-1.54, 6.25, 24.0], [-3.08, 2.72, 24.05], [-7.66, 4.34, 6.6], [-6.06, 0.8, 6.6], [-4.65, 7.06, 7.51], [-4.49, 3.52, 7.51], [-6.78, 1.7, 7.3], [-6.93, 5.24, 7.3], [-8.18, 1.72, 7.27], [-5.53, 5.26, 7.27], [-6.13, 2.64, 8.14], [-7.59, 6.18, 8.14], [-5.28, 0.25, 9.31], [-8.44, 3.79, 9.31], [-6.84, 2.92, 10.02], [-6.88, 6.46, 10.02], [-4.57, 4.7, 10.07], [-4.58, 1.16, 10.07], [-5.94, 4.7, 10.02], [-7.77, 1.16, 10.02], [-8.45, 5.59, 10.85], [-5.26, 2.05, 10.85], [-7.55, 3.22, 11.89], [-6.17, 6.76, 11.89], [-4.57, 5.88, 12.69], [-4.57, 2.34, 12.69], [-6.86, 0.57, 12.69], [-6.86, 4.11, 12.69], [-8.24, 0.57, 12.69], [-5.48, 4.11, 12.69], [-6.17, 1.46, 13.48], [-7.55, 5.0, 13.48], [-5.26, 6.18, 14.53], [-8.45, 2.64, 14.53], [-6.86, 1.76, 15.32], [-6.86, 5.3, 15.32], [-4.57, 3.53, 15.32], [-4.57, 7.07, 15.32], [-5.95, 3.53, 15.32], [-7.77, 7.07, 15.32], [-8.45, 4.42, 16.12], [-5.26, 0.88, 16.12], [-7.55, 2.05, 17.17], [-6.17, 5.59, 17.17], [-4.57, 4.71, 17.96], [-4.57, 1.17, 17.96], [-6.86, 6.48, 17.96], [-6.86, 2.94, 17.96], [-8.24, 6.48, 17.96], [-5.48, 2.94, 17.96], [-6.17, 0.29, 18.76], [-7.55, 3.83, 18.76], [-5.26, 5.0, 19.79], [-8.46, 1.46, 19.79], [-6.89, 0.6, 20.61], [-6.84, 4.14, 20.62], [-4.57, 2.36, 20.56], [-4.57, 5.9, 20.56], [-5.95, 2.36, 20.61], [-7.77, 5.89, 20.61], [-8.45, 3.27, 21.33], [-5.27, 6.8, 21.32], [-7.57, 0.88, 22.47], [-6.12, 4.43, 22.49], [-9.08, 3.54, 23.15], [-0.07, 0.0, 23.18], [-6.79, 5.35, 23.33], [-6.91, 1.81, 23.29], [-8.18, 5.33, 23.35], [-5.52, 1.79, 23.35], [-6.08, 6.26, 24.04], [-7.61, 2.73, 23.97], [-0.39, 0.44, 39.57], [-8.34, 3.98, 39.58], [-6.97, 0.44, 38.6], [-1.75, 3.98, 38.59], [-8.93, 5.75, 37.37], [-8.93, 2.22, 37.37], [-1.97, 0.44, 36.67], [-6.74, 3.98, 36.67], [-8.09, 0.44, 35.21], [-0.61, 3.98, 35.21], [-5.23, 0.44, 35.09], [-3.48, 3.97, 35.09], [-2.21, 0.43, 33.74], [-6.5, 3.99, 33.74], [-4.35, 5.75, 32.9], [-4.35, 2.21, 32.89], [-6.49, 0.45, 32.05], [-2.21, 3.97, 32.05], [-3.46, 0.44, 30.78], [-5.25, 3.98, 30.76], [-0.53, 0.44, 30.62], [-8.17, 3.97, 30.45], [-6.67, 0.44, 29.1], [-1.88, 3.97, 29.15], [-8.92, 5.96, 28.4], [-8.92, 2.0, 28.4], [-1.84, 0.44, 27.2], [-7.03, 3.99, 27.17], [-8.49, 0.42, 26.09], [-0.44, 3.96, 26.33]], "largest_force_eV_per_A": 0.055}, "run_times": ["structure search with the learned potential PET-MAD and D3 (170 atoms): 968 s on 16 vCPUs (AMD EPYC).", "r²SCAN+rVV10 potentials and edges of a bulk crystal in our DFT code (10 atoms): 4 s on 16 vCPUs (AMD EPYC).", "HSE06 band edges of a bulk crystal in our DFT code (10 atoms): 15 s on 16 vCPUs (Intel Xeon).", "r²SCAN+rVV10 relaxation of a slab in our DFT code, 3 runs (30 to 170 atoms): 41 to 424 s each on 16 vCPUs (Intel Xeon).", "r²SCAN+rVV10 single point of a slab in our DFT code, 3 runs (30 to 170 atoms): 47 to 460 s each on 16 vCPUs (Intel Xeon)."]}